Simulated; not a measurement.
{"property": "local vibrational modes of a defect", "host": "monoclinic ZrO₂", "formula": "ZrO2", "defect": "Ge on a site of Zr paired with an interstitial O", "symbol": "Ge_Zr–O_i", "charge": "+2", "space_group_of_the_host": "P2_1/c", "series": ["Local modes of an interstitial O paired with another defect, in monoclinic ZrO₂", "Local modes of Ge_Zr–O_i in monoclinic ZrO₂, by charge", "Local modes of Ge_Zr–O_i(+2) across hosts"], "method": "Every value is calculated by DFT, and not measured, in the plane-wave PAW program VASP 6.6.1, and is in the meta-GGA r²SCAN unless it's under another method's name. The cell has 72 sites, on the lattice of r²SCAN in our DFT code, with one mean-value k-point, a cutoff of 500 eV and the PAW files Ge_d, O_GW_new and Zr_sv_GW. Its charge has a uniform background, and its forces no correction for that. Each run began with a rough one in PBEsol, from neutral atoms, whose mismatch in charge can set off a BRMIX warning there. The form and spin that it starts from were the lowest at this charge in HSE06, in a search of many sites, shapes and spins in our DFT code, on an earlier build, in which this charge is stable for some Fermi levels. That leaves out states whose carrier spreads into the host's bands. Such a search misses a lower form in about 4% of cases. r²SCAN relaxed that start, and moved each light atom (O#2 and O#1) by ±0.02 Å along three axes. The other force constants began as the perfect supercell's in r²SCAN, with guessed springs for new bonds. Those that a local mode needs were then calculated, by further moves along it, until at least 95% of it lay along calculated moves. That analysis is by our own code. To compare methods, the screened hybrid HSE06 and the GGAs PBEsol and RPBE were each set to relax the defect in that cell, and to move it there along the highest of those modes, up to three (only the highest of a degenerate set), allowing for a small change in their shape. All keep that one lattice. Each method's own would change its values. There is no dispersion term, spin–orbit coupling, temperature or zero-point expansion of the lattice.", "lab_check": "For modes of heavier atoms, r²SCAN passed a check against 45 measured lines in semiconductors, with none in an oxide. It found no mode for one. Its harmonic values of the rest were 2.0% off on average and 9% at worst, and its changes between defects in one host were 8% off, with the right sign in 269 of the 270 that were over 3%. HSE06 was about 2% off, and PBEsol and RPBE 3 to 4% too low. Over both H and heavier atoms, 45 isotope shifts were 4.6% off. Most of the measured lines were read in abstracts, reviews and tables, and no mode in a gap of the host's bands was among them.", "known_error": "In 95 defects in oxides, nitrides and other crystals with wide gaps, a cell of about twice this size changed local modes by 0.5% on average and 2.6% at most, but for one that relaxed otherwise. A 2×2×2 k-mesh changed those of about 120 defects by 0.2% on average and 3% at most. Harder PAW files at 950 eV changed 115 defects' modes by 0.5% on average and 7% at most. Moving every atom changed three defects' by at most 0.2%. A mode near a band's edge can count as local in one cell and not in another, and one can be missed if it's weakly localised, above all in a gap, or if it lies mostly on a displaced neighbour. Under 1,000 cm⁻¹ HSE06's values, which come from its forces, are now and then rough. ", "definitions": "A local mode here lies outside the perfect crystal's phonon bands (over 1% above their top, or in a gap and 2.5% clear of them), and has at least 30% of its kinetic energy on the light atoms and their neighbours. The defect's other atoms may have modes of their own, which are given apart, and only where they were calculated and lie over 2% above the bands. The point group is that of the atoms within about 3 Å of the defect, to 0.05 Å. Modes that it makes degenerate are given as one, at their mean, since the cell's shape and its k-points can split them, and can lower the point group too. Wavenumbers are harmonic unless they're called anharmonic, and are for each element's commonest isotope. Whether a mode shows in infrared absorption or Raman scattering isn't calculated. A light atom's force constants and own wavenumbers are with every other atom held, along its three principal axes, and aren't lines of a spectrum. Its quartiles are those of the wavenumbers among which its kinetic energy along that axis is shared once all atoms move. Inside the host's bands these are rough, since they rest mostly on the perfect crystal's force constants, and are no sharp lines. A small v is a vacancy.", "structure_in_r²SCAN": {"shape": "One O lies between the sites, with 1 O at 1.49 Å and 3 Zr at 2.28 to 2.76 Å. One O lies between the sites, with 1 O at 1.47 Å and 3 Zr at 2.20 to 2.42 Å. One Ge lies 0.40 Å from a 7-fold site of Zr, with 5 O at 1.80 to 2.01 Å. A 3-fold site of O is empty, 1.45 Å from the O, 1.50 Å from the O and 2.24 Å from the Ge.", "point_group": "C1", "atoms_Å": {"O#1": "0.000 0.000 0.000", "O#2": "0.724 1.272 -2.361", "O#3": "0.794 0.263 -3.434", "O#4": "0.301 0.404 1.401", "Zr#5": "1.650 -0.550 -1.534", "Zr#6": "-1.634 -0.855 1.336", "Zr#7": "2.130 1.788 -4.200", "Zr#8": "-1.267 2.108 -1.262", "Ge#9": "1.337 2.044 0.890"}, "largest_force_left_eV/Å": 0.008}, "electrons_in_r²SCAN": {"net_spin_μB": 0, "least_gap_within_one_spin_at_the_k_point_eV": 3.84, "energies_of_other_net_spins_above_it_unrelaxed_eV": {"2 μB": 3.39}}, "top_of_the_host's_phonon_bands_in_r²SCAN": "806 cm⁻¹, from the force constants of a perfect cell of 144 sites. Those lack the long-range field of the longest longitudinal optical waves, which may lie higher, or in a gap. Without that field a gap among the optical bands can also close, and a mode in it then isn't listed.", "local_modes": [{"r²SCAN_wavenumber_cm⁻¹": 885, "degeneracy": 1, "lies": "10% above the host's phonon bands", "motion": "It mainly stretches O#3–O#2.", "shares_of_its_kinetic_energy": {"O#3": 0.52, "O#2": 0.47}, "moves_for_a_longest_of_1": {"O#2": "-0.08 0.65 0.69", "O#3": "-0.14 -0.71 -0.69"}, "changes_of_bonds_with_those_moves": {"O#2–O#3": 1.93, "O#2–Zr#5": 0.33, "O#2–Zr#7": 0.45, "O#2–Zr#8": -0.61}, "isotopes_in_r²SCAN": [{"change": "¹⁸O in place of ¹⁶O at O#2 and O#1", "wavenumber_cm⁻¹": 861, "shift_cm⁻¹": -23.1}, {"change": "¹⁸O in place of ¹⁶O at O#3", "wavenumber_cm⁻¹": 859, "shift_cm⁻¹": -25.6}], "by_method_cm⁻¹": {"r²SCAN": 885, "HSE06": 978, "PBEsol": 876, "RPBE": 842}, "methods'_range_as_%_of_their_mean": 15.2}, {"r²SCAN_wavenumber_cm⁻¹": 832, "degeneracy": 1, "lies": "3% above the host's phonon bands, but so near them that the longest longitudinal optical waves, which the cell lacks, may reach it", "motion": "It mainly stretches O#4–O#1.", "shares_of_its_kinetic_energy": {"O#1": 0.5, "O#4": 0.48}, "moves_for_a_longest_of_1": {"O#1": "-0.13 -0.27 -0.95", "O#4": "0.25 0.27 0.91"}, "changes_of_bonds_with_those_moves": {"O#1–O#4": 1.98, "O#1–Zr#6": 0.37, "O#1–Zr#5": -0.61, "O#1–Zr#8": -0.29}, "isotopes_in_r²SCAN": [{"change": "¹⁸O in place of ¹⁶O at O#2 and O#1", "no_value": "It then mixes with other modes, or no longer counts as local."}, {"change": "¹⁸O in place of ¹⁶O at O#4", "no_value": "It then mixes with other modes, or no longer counts as local."}], "by_method_cm⁻¹": {"r²SCAN": 832, "HSE06": 932, "PBEsol": 818, "RPBE": 790}, "methods'_range_as_%_of_their_mean": 16.8}], "light_atoms_in_r²SCAN": [{"atom": "O#2", "neighbours_Å": {"O#3": 1.474, "Zr#5": 2.204, "Zr#7": 2.372, "Zr#8": 2.423}, "principal_axes": [{"axis": "-0.17 0.72 0.68", "force_constant_eV/Å²": 25.3, "own_wavenumber_cm⁻¹": 656, "quartiles_cm⁻¹": [250, 620, 880]}, {"axis": "0.88 -0.19 0.43", "force_constant_eV/Å²": 9.83, "own_wavenumber_cm⁻¹": 409, "quartiles_cm⁻¹": [300, 410, 470]}, {"axis": "0.44 0.67 -0.60", "force_constant_eV/Å²": 6.75, "own_wavenumber_cm⁻¹": 339, "quartiles_cm⁻¹": [280, 320, 380]}]}, {"atom": "O#1", "neighbours_Å": {"O#4": 1.488, "Zr#6": 2.277, "Zr#5": 2.319, "Zr#8": 2.764}, "principal_axes": [{"axis": "0.10 0.31 0.95", "force_constant_eV/Å²": 22.9, "own_wavenumber_cm⁻¹": 624, "quartiles_cm⁻¹": [250, 830, 830]}, {"axis": "0.95 0.25 -0.18", "force_constant_eV/Å²": 12.6, "own_wavenumber_cm⁻¹": 462, "quartiles_cm⁻¹": [420, 470, 510]}, {"axis": "-0.29 0.92 -0.27", "force_constant_eV/Å²": 5.07, "own_wavenumber_cm⁻¹": 293, "quartiles_cm⁻¹": [170, 270, 340]}]}], "bonds_by_method_Å": {"O#2–O#3": {"r²SCAN": 1.474, "HSE06": 1.443, "PBEsol": 1.466, "RPBE": 1.488}, "O#1–O#4": {"r²SCAN": 1.488, "HSE06": 1.454, "PBEsol": 1.479, "RPBE": 1.499}}, "host_crystal": {"primitive_cell_Å": ["5.1534 0.0000 -0.0098", "0.0000 5.2249 0.0000", "-0.8617 0.0000 5.2606"], "supercell_matrices": {"72 sites": [[-1, 1, 1], [-1, -1, 1], [1, 0, 2]]}}, "run_times": ["r²SCAN relaxation, force constants and local modes, in VASP, in the small cell (73 atoms): 4,319 s on 16 vCPUs (AMD EPYC).", "HSE06 relaxation and displacements, in VASP, in the small cell (73 atoms): 5,348 s on 32 vCPUs (AMD EPYC).", "PBEsol relaxation and displacements, in VASP, in the small cell (73 atoms): 658 s on 16 vCPUs (AMD EPYC).", "RPBE relaxation and displacements, in VASP, in the small cell (73 atoms): 726 s on 16 vCPUs (AMD EPYC).", "r²SCAN single point at another spin, in VASP, in the small cell (73 atoms): 335 s on 16 vCPUs (AMD EPYC)."]}